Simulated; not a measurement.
{"series": "Ideal strengths of rock-salt ZrC", "what_changes": "the load", "about": "These values are gathered from the members' own records, and the series may have further members that aren't given here. A pair of members is compared in the methods that have both. The methods disagree on it if two put it in opposite orders, each by more than any stated margin, and it's otherwise too close to tell if one is within that margin. Signs are counted likewise. A percentage is null where the mean size is within the margin. Agreement between methods doesn't show that they're right.", "quantities": [{"quantity": "the peak stress, in GPa", "methods_and_checks": [{"for": ["tension along [1 0 0]", "tension along [1 1 0]", "tension along [1 1 1]"], "about": "The ideal strength is the first peak of the true stress against the engineering strain, along a path that keeps the cell's periodicity and the symmetry that the load leaves. It is an upper bound for a crystal with no defects, and real ones usually fail far below it. Each functional followed its own path in VASP 6.6.1 (a patched build). On the cases calculated so far, the main method missed its check against published measurements, most of them taken from abstracts or at second hand: the limit in tension should be at least the strength of the best whiskers, nanowires and sheets, and was 2.4 times that at the median of 31 axes. But it was over 10% below in 5, mostly fcc metals along [1 1 0], whose measurements are themselves doubtful. Over all, the order was right in 84% of the pairs whose measurements differ by over 30%."}, {"for": ["shear on (0 0 1) along [1 1 0]", "shear on (1 1 0) along [1 -1 0]", "shear on (1 1 1) along [1 1 -2]"], "about": "The ideal strength is the first peak of the true stress against the engineering strain, along a path that keeps the cell's periodicity and the symmetry that the load leaves. It is an upper bound for a crystal with no defects, and real ones usually fail far below it. Each functional followed its own path in VASP 6.6.1 (a patched build). On the cases calculated so far, the main method missed its check against published measurements, most of them taken from abstracts or at second hand: a crystal's lowest limit in shear differed from the stress at an indenter's first pop-in by 38% (1.9 GPa) at the median of 22 crystals, and was the higher in 12, and the order was right in 83% of the pairs whose measurements differ by over 30%."}], "members": [{"member": "tension along [1 0 0]", "note": "In r²SCAN the path becomes unstable at about 8.6% strain and 23.3 GPa, which is 76% of its highest stress, by a soft phonon at q = (0, 1, 0). Beyond that the crystal would leave this path. It may fail there, or turn into a less symmetric form that carries more, which wasn't followed.", "r2SCAN": 30.7, "PBEsol": 33.3, "RPBE": 27.7}, {"member": "tension along [1 1 0]", "note": "In r²SCAN the path becomes unstable at about 14.6% strain and 41.9 GPa, which is 77% of its highest stress, by a soft phonon at q = (1, 0, 0). Beyond that the crystal would leave this path. It may fail there, or turn into a less symmetric form that carries more, which wasn't followed.", "r2SCAN": 54.2, "PBEsol": 54.4, "RPBE": 48.4}, {"member": "tension along [1 1 1]", "note": "In r²SCAN the path becomes unstable at about 16.1% strain and 56.3 GPa, which is 70% of its highest stress, by a soft phonon at q = (0, 0.5, -0.5). Beyond that the crystal would leave this path. It may fail there, or turn into a less symmetric form that carries more, which wasn't followed.", "r2SCAN": 80.2, "PBEsol": 78.3, "RPBE": 71.7}, {"member": "shear on (0 0 1) along [1 1 0]", "r2SCAN": 28.6, "PBEsol": 27.5, "RPBE": 25.9}, {"member": "shear on (1 1 0) along [1 -1 0]", "note": "In r²SCAN the path becomes unstable at about 10.6% strain and 17.7 GPa, which is 60% of its highest stress, by a soft phonon at q = (0, 0, 1). Beyond that the crystal would leave this path. It may fail there, or turn into a less symmetric form that carries more, which wasn't followed.", "r2SCAN": 29.6, "PBEsol": 31.8, "RPBE": 26.6}, {"member": "shear on (1 1 1) along [1 1 -2]", "note": "In r²SCAN the path becomes unstable at about 16.5% strain and 28.5 GPa, which is 57% of its highest stress, by a soft phonon at q = (1, 0, 0). Beyond that the crystal would leave this path. It may fail there, or turn into a less symmetric form that carries more, which wasn't followed.", "r2SCAN": 49.9, "PBEsol": 50.9, "RPBE": 44.7}], "agreement": {"margin": 0.2, "all methods": {"on_each_member's_sign": {"agree": 6, "disagree": 0}, "on_each_pair's_order": {"agree": 15, "disagree": 0}}, "PBEsol against r2SCAN": {"on_each_member's_sign": {"agree": 6, "disagree": 0}, "on_each_pair's_order": {"agree": 15, "disagree": 0}, "mean_difference": 0.5, "mean_absolute_difference_as_percent_of_the_mean_size": 3.3, "mean_absolute_difference_in_changes_between_members_as_percent_of_their_mean_size": 9.5}, "RPBE against r2SCAN": {"on_each_member's_sign": {"agree": 6, "disagree": 0}, "on_each_pair's_order": {"agree": 15, "disagree": 0}, "mean_difference": -4.7, "mean_absolute_difference_as_percent_of_the_mean_size": 10.3, "mean_absolute_difference_in_changes_between_members_as_percent_of_their_mean_size": 11.3}}}, {"quantity": "the strain at the peak, in per cent", "methods_and_checks": [{"for": ["tension along [1 0 0]", "tension along [1 1 0]", "tension along [1 1 1]"], "about": "The ideal strength is the first peak of the true stress against the engineering strain, along a path that keeps the cell's periodicity and the symmetry that the load leaves. It is an upper bound for a crystal with no defects, and real ones usually fail far below it. Each functional followed its own path in VASP 6.6.1 (a patched build). On the cases calculated so far, the main method missed its check against published measurements, most of them taken from abstracts or at second hand: the limit in tension should be at least the strength of the best whiskers, nanowires and sheets, and was 2.4 times that at the median of 31 axes. But it was over 10% below in 5, mostly fcc metals along [1 1 0], whose measurements are themselves doubtful. Over all, the order was right in 84% of the pairs whose measurements differ by over 30%."}, {"for": ["shear on (0 0 1) along [1 1 0]", "shear on (1 1 0) along [1 -1 0]", "shear on (1 1 1) along [1 1 -2]"], "about": "The ideal strength is the first peak of the true stress against the engineering strain, along a path that keeps the cell's periodicity and the symmetry that the load leaves. It is an upper bound for a crystal with no defects, and real ones usually fail far below it. Each functional followed its own path in VASP 6.6.1 (a patched build). On the cases calculated so far, the main method missed its check against published measurements, most of them taken from abstracts or at second hand: a crystal's lowest limit in shear differed from the stress at an indenter's first pop-in by 38% (1.9 GPa) at the median of 22 crystals, and was the higher in 12, and the order was right in 83% of the pairs whose measurements differ by over 30%."}], "members": [{"member": "tension along [1 0 0]", "note": "In r²SCAN the path becomes unstable at about 8.6% strain and 23.3 GPa, which is 76% of its highest stress, by a soft phonon at q = (0, 1, 0). Beyond that the crystal would leave this path. It may fail there, or turn into a less symmetric form that carries more, which wasn't followed.", "r2SCAN": 20.0, "PBEsol": 20.0, "RPBE": 20.0}, {"member": "tension along [1 1 0]", "note": "In r²SCAN the path becomes unstable at about 14.6% strain and 41.9 GPa, which is 77% of its highest stress, by a soft phonon at q = (1, 0, 0). Beyond that the crystal would leave this path. It may fail there, or turn into a less symmetric form that carries more, which wasn't followed.", "r2SCAN": 30.0, "PBEsol": 30.0, "RPBE": 30.0}, {"member": "tension along [1 1 1]", "note": "In r²SCAN the path becomes unstable at about 16.1% strain and 56.3 GPa, which is 70% of its highest stress, by a soft phonon at q = (0, 0.5, -0.5). Beyond that the crystal would leave this path. It may fail there, or turn into a less symmetric form that carries more, which wasn't followed.", "r2SCAN": 35.0, "PBEsol": 35.0, "RPBE": 35.0}, {"member": "shear on (0 0 1) along [1 1 0]", "r2SCAN": 24.5, "PBEsol": 28.0, "RPBE": 24.5}, {"member": "shear on (1 1 0) along [1 -1 0]", "note": "In r²SCAN the path becomes unstable at about 10.6% strain and 17.7 GPa, which is 60% of its highest stress, by a soft phonon at q = (0, 0, 1). Beyond that the crystal would leave this path. It may fail there, or turn into a less symmetric form that carries more, which wasn't followed.", "r2SCAN": 28.0, "PBEsol": 28.0, "RPBE": 28.0}, {"member": "shear on (1 1 1) along [1 1 -2]", "note": "In r²SCAN the path becomes unstable at about 16.5% strain and 28.5 GPa, which is 57% of its highest stress, by a soft phonon at q = (1, 0, 0). Beyond that the crystal would leave this path. It may fail there, or turn into a less symmetric form that carries more, which wasn't followed.", "r2SCAN": 45.5, "PBEsol": 42.0, "RPBE": 42.0}], "agreement": {"margin": 2.0, "all methods": {"on_each_member's_sign": {"agree": 6, "disagree": 0}, "on_each_pair's_order": {"agree": 12, "disagree": 0, "too_close_to_tell": 3}}, "PBEsol against r2SCAN": {"on_each_member's_sign": {"agree": 6, "disagree": 0}, "on_each_pair's_order": {"agree": 12, "disagree": 0, "too_close_to_tell": 3}, "mean_difference": 0.0, "mean_absolute_difference_as_percent_of_the_mean_size": 3.8, "mean_absolute_difference_in_changes_between_members_as_percent_of_their_mean_size": 21.7}, "RPBE against r2SCAN": {"on_each_member's_sign": {"agree": 6, "disagree": 0}, "on_each_pair's_order": {"agree": 14, "disagree": 0, "too_close_to_tell": 1}, "mean_difference": -0.583, "mean_absolute_difference_as_percent_of_the_mean_size": 1.9, "mean_absolute_difference_in_changes_between_members_as_percent_of_their_mean_size": 10.9}}}]}